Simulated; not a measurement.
{"series": "The ideal strength of D0₂₂ TaAl3 in tension along [0 0 1], by pressure", "what_changes": "the hydrostatic pressure", "about": "These values are gathered from the members' own records, and the series may have further members that aren't given here. A pair of members is compared in the methods that have both. The methods disagree on it if two put it in opposite orders, each by more than any stated margin, and it's otherwise too close to tell if one is within that margin. Signs are counted likewise. A percentage is null where the mean size is within the margin. Agreement between methods doesn't show that they're right.", "quantities": [{"quantity": "the peak stress, in GPa", "methods_and_checks": [{"for": ["-2 GPa", "4 GPa", "8 GPa"], "about": "The ideal strength is the first peak of the true stress against the engineering strain, along a path that keeps the cell's periodicity and the symmetry that the load leaves. It is an upper bound for a crystal with no defects, and real ones usually fail far below it. Each functional followed its own path in VASP 6.6.1 (a patched build). Values of this sort haven't been checked against measurements."}, {"for": ["0 GPa"], "about": "The ideal strength is the first peak of the true stress against the engineering strain, along a path that keeps the cell's periodicity and the symmetry that the load leaves. It is an upper bound for a crystal with no defects, and real ones usually fail far below it. Each functional followed its own path in VASP 6.6.1 (a patched build). On the cases calculated so far, the main method missed its check against published measurements, most of them taken from abstracts or at second hand: the limit in tension should be at least the strength of the best whiskers, nanowires and sheets, and was 2.4 times that at the median of 31 axes. But it was over 10% below in 5, mostly fcc metals along [1 1 0], whose measurements are themselves doubtful. Over all, the order was right in 84% of the pairs whose measurements differ by over 30%."}], "members": [{"member": "-2 GPa", "note": "In r²SCAN the path becomes unstable at about 14.9% strain and 27.3 GPa, which is 88% of its highest stress, by a soft phonon at q = (0.5, 0.5, 0). Beyond that the crystal would leave this path. It may fail there, or turn into a less symmetric form that carries more, which wasn't followed.", "r2SCAN": 31.0, "PBEsol": 29.3, "RPBE": 26.0}, {"member": "0 GPa", "note": "In r²SCAN the path becomes unstable at about 15.4% strain and 29.4 GPa, which is 88% of its highest stress, by a soft phonon at q = (0.5, 0.5, 0). Beyond that the crystal would leave this path. It may fail there, or turn into a less symmetric form that carries more, which wasn't followed.", "r2SCAN": 33.3, "PBEsol": 31.6, "RPBE": 28.2}, {"member": "4 GPa", "note": "In r²SCAN the path becomes unstable at about 16.4% strain and 33.4 GPa, which is 89% of its highest stress, by a soft phonon at q = (0.5, 0.5, 0). Beyond that the crystal would leave this path. It may fail there, or turn into a less symmetric form that carries more, which wasn't followed.", "r2SCAN": 37.6, "PBEsol": 35.9, "RPBE": 32.5}, {"member": "8 GPa", "note": "In r²SCAN the path becomes unstable at about 17.1% strain and 37.3 GPa, which is 89% of its highest stress, by a soft phonon at q = (0.5, 0.5, 0). Beyond that the crystal would leave this path. It may fail there, or turn into a less symmetric form that carries more, which wasn't followed.", "r2SCAN": 42.0, "PBEsol": 40.3, "RPBE": 36.8}], "agreement": {"margin": 0.2, "all methods": {"on_each_member's_sign": {"agree": 4, "disagree": 0}, "on_each_pair's_order": {"agree": 6, "disagree": 0}}, "PBEsol against r2SCAN": {"on_each_member's_sign": {"agree": 4, "disagree": 0}, "on_each_pair's_order": {"agree": 6, "disagree": 0}, "mean_difference": -1.7, "mean_absolute_difference_as_percent_of_the_mean_size": 4.7, "mean_absolute_difference_in_changes_between_members_as_percent_of_their_mean_size": 0.0}, "RPBE against r2SCAN": {"on_each_member's_sign": {"agree": 4, "disagree": 0}, "on_each_pair's_order": {"agree": 6, "disagree": 0}, "mean_difference": -5.1, "mean_absolute_difference_as_percent_of_the_mean_size": 14.2, "mean_absolute_difference_in_changes_between_members_as_percent_of_their_mean_size": 1.6}}}, {"quantity": "the strain at the peak, in per cent", "methods_and_checks": [{"for": ["-2 GPa", "4 GPa", "8 GPa"], "about": "The ideal strength is the first peak of the true stress against the engineering strain, along a path that keeps the cell's periodicity and the symmetry that the load leaves. It is an upper bound for a crystal with no defects, and real ones usually fail far below it. Each functional followed its own path in VASP 6.6.1 (a patched build). Values of this sort haven't been checked against measurements."}, {"for": ["0 GPa"], "about": "The ideal strength is the first peak of the true stress against the engineering strain, along a path that keeps the cell's periodicity and the symmetry that the load leaves. It is an upper bound for a crystal with no defects, and real ones usually fail far below it. Each functional followed its own path in VASP 6.6.1 (a patched build). On the cases calculated so far, the main method missed its check against published measurements, most of them taken from abstracts or at second hand: the limit in tension should be at least the strength of the best whiskers, nanowires and sheets, and was 2.4 times that at the median of 31 axes. But it was over 10% below in 5, mostly fcc metals along [1 1 0], whose measurements are themselves doubtful. Over all, the order was right in 84% of the pairs whose measurements differ by over 30%."}], "members": [{"member": "-2 GPa", "note": "In r²SCAN the path becomes unstable at about 14.9% strain and 27.3 GPa, which is 88% of its highest stress, by a soft phonon at q = (0.5, 0.5, 0). Beyond that the crystal would leave this path. It may fail there, or turn into a less symmetric form that carries more, which wasn't followed.", "r2SCAN": 25.0, "PBEsol": 25.0, "RPBE": 22.5}, {"member": "0 GPa", "note": "In r²SCAN the path becomes unstable at about 15.4% strain and 29.4 GPa, which is 88% of its highest stress, by a soft phonon at q = (0.5, 0.5, 0). Beyond that the crystal would leave this path. It may fail there, or turn into a less symmetric form that carries more, which wasn't followed.", "r2SCAN": 25.0, "PBEsol": 25.0, "RPBE": 25.0}, {"member": "4 GPa", "note": "In r²SCAN the path becomes unstable at about 16.4% strain and 33.4 GPa, which is 89% of its highest stress, by a soft phonon at q = (0.5, 0.5, 0). Beyond that the crystal would leave this path. It may fail there, or turn into a less symmetric form that carries more, which wasn't followed.", "r2SCAN": 25.0, "PBEsol": 25.0, "RPBE": 25.0}, {"member": "8 GPa", "note": "In r²SCAN the path becomes unstable at about 17.1% strain and 37.3 GPa, which is 89% of its highest stress, by a soft phonon at q = (0.5, 0.5, 0). Beyond that the crystal would leave this path. It may fail there, or turn into a less symmetric form that carries more, which wasn't followed.", "r2SCAN": 27.5, "PBEsol": 27.5, "RPBE": 27.5}], "agreement": {"margin": 2.0, "all methods": {"on_each_member's_sign": {"agree": 4, "disagree": 0}, "on_each_pair's_order": {"agree": 3, "disagree": 0, "too_close_to_tell": 3}}, "PBEsol against r2SCAN": {"on_each_member's_sign": {"agree": 4, "disagree": 0}, "on_each_pair's_order": {"agree": 3, "disagree": 0, "too_close_to_tell": 3}, "mean_difference": 0.0, "mean_absolute_difference_as_percent_of_the_mean_size": 0.0, "mean_absolute_difference_in_changes_between_members_as_percent_of_their_mean_size": null}, "RPBE against r2SCAN": {"on_each_member's_sign": {"agree": 4, "disagree": 0}, "on_each_pair's_order": {"agree": 3, "disagree": 0, "too_close_to_tell": 3}, "mean_difference": -0.625, "mean_absolute_difference_as_percent_of_the_mean_size": 2.4, "mean_absolute_difference_in_changes_between_members_as_percent_of_their_mean_size": null}}}]}